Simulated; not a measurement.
{"property": "local vibrational modes of a defect", "host": "β-Ga₂O₃", "formula": "Ga2O3", "defect": "N on a site of O paired with a vacancy of Ga", "symbol": "N_O–v_Ga", "charge": "+3", "space_group_of_the_host": "C2/m", "series": ["Local modes of N on a site of O paired with another defect, in β-Ga₂O₃", "Local modes of N_O–v_Ga in β-Ga₂O₃, by charge", "Local modes of N_O–v_Ga(+3) across hosts"], "method": "Every value is calculated by DFT, and not measured, in the plane-wave PAW program VASP 6.6.1, and is in the meta-GGA r²SCAN unless it's under another method's name. The cell has 80 sites, on the lattice of r²SCAN in our DFT code, with one mean-value k-point, a cutoff of 500 eV and the PAW files Ga_d_GW, N_GW_new and O_GW_new. Its charge has a uniform background, and its forces no correction for that. Each run began with a rough one in PBEsol, from neutral atoms, whose mismatch in charge can set off a BRMIX warning there. The form and spin that it starts from were the lowest at this charge in HSE06, in a search of many sites, shapes and spins in our DFT code, on an earlier build, in which this charge is stable for some Fermi levels. That leaves out states whose carrier spreads into the host's bands. Such a search misses a lower form in about 4% of cases. r²SCAN relaxed that start, and moved the light atom (N#1) by ±0.02 Å along three axes. The other force constants began as the perfect supercell's in r²SCAN, with guessed springs for new bonds. Those that a local mode needs were then calculated, by further moves along it, until at least 95% of it lay along calculated moves. That analysis is by our own code. To compare methods, the screened hybrid HSE06 and the GGAs PBEsol and RPBE were each set to relax the defect in that cell, and to move it there along the highest of those modes, up to three (only the highest of a degenerate set), allowing for a small change in their shape. All keep that one lattice. Each method's own would change its values. There is no dispersion term, spin–orbit coupling, temperature or zero-point expansion of the lattice.", "lab_check": "For modes of heavier atoms, r²SCAN passed a check against 45 measured lines in semiconductors, with none in an oxide. It found no mode for one. Its harmonic values of the rest were 2.0% off on average and 9% at worst, and its changes between defects in one host were 8% off, with the right sign in 269 of the 270 that were over 3%. HSE06 was about 2% off, and PBEsol and RPBE 3 to 4% too low. Over both H and heavier atoms, 45 isotope shifts were 4.6% off. Most of the measured lines were read in abstracts, reviews and tables, and no mode in a gap of the host's bands was among them.", "known_error": "In 95 defects in oxides, nitrides and other crystals with wide gaps, a cell of about twice this size changed local modes by 0.5% on average and 2.6% at most, but for one that relaxed otherwise. A 2×2×2 k-mesh changed those of about 120 defects by 0.2% on average and 3% at most. Harder PAW files at 950 eV changed 115 defects' modes by 0.5% on average and 7% at most. Moving every atom changed three defects' by at most 0.2%. A mode near a band's edge can count as local in one cell and not in another, and one can be missed if it's weakly localised, above all in a gap, or if it lies mostly on a displaced neighbour. Under 1,000 cm⁻¹ HSE06's values, which come from its forces, are now and then rough. ", "definitions": "A local mode here lies outside the perfect crystal's phonon bands (over 1% above their top, or in a gap and 2.5% clear of them), and has at least 30% of its kinetic energy on the light atoms and their neighbours. The defect's other atoms may have modes of their own, which are given apart, and only where they were calculated and lie over 2% above the bands. The point group is that of the atoms within about 3 Å of the defect, to 0.05 Å. Modes that it makes degenerate are given as one, at their mean, since the cell's shape and its k-points can split them, and can lower the point group too. Wavenumbers are harmonic unless they're called anharmonic, and are for each element's commonest isotope. Whether a mode shows in infrared absorption or Raman scattering isn't calculated. A light atom's force constants and own wavenumbers are with every other atom held, along its three principal axes, and aren't lines of a spectrum. Its quartiles are those of the wavenumbers among which its kinetic energy along that axis is shared once all atoms move. Inside the host's bands these are rough, since they rest mostly on the perfect crystal's force constants, and are no sharp lines. A small v is a vacancy.", "notes": ["The defect's name may not fit its relaxed structure. The values are those of the structure that is given."], "structure_in_r²SCAN": {"shape": "One N lies 0.32 Å from a 4-fold site of Ga, with 3 O at 1.34 Å. A 3-fold site of O is empty, 2.12 Å from the N.", "point_group": "C1, but within 0.15 Å of Cs", "atoms_Å": {"N#1": "0.000 0.000 0.000", "O#2": "-0.728 1.117 0.104", "O#3": "0.997 -0.008 -0.892", "O#4": "-0.741 -1.113 0.098"}, "largest_force_left_eV/Å": 0.009}, "electrons_in_r²SCAN": {"net_spin_μB": 1, "moments_in_the_atoms'_spheres_μB": {"N#1": 0.4, "O#2": 0.14, "O#3": 0.13, "O#4": 0.13}, "least_gap_within_one_spin_at_the_k_point_eV": 2.67, "energies_of_other_net_spins_above_it_unrelaxed_eV": {"3 μB": 3.72}}, "top_of_the_host's_phonon_bands_in_r²SCAN": "809 cm⁻¹, from the force constants of a perfect cell of 170 sites. Those lack the long-range field of the longest longitudinal optical waves, which may lie higher, or in a gap. Without that field a gap among the optical bands can also close, and a mode in it then isn't listed.", "local_modes": [{"r²SCAN_wavenumber_cm⁻¹": 1056, "degeneracy": 1, "lies": "31% above the host's phonon bands", "shares_of_its_kinetic_energy": {"N#1": 0.74, "O#2": 0.12, "O#4": 0.09, "O#3": 0.02}, "moves_for_a_longest_of_1": {"N#1": "0.03 -1.00 -0.01", "O#2": "-0.14 0.35 -0.02", "O#3": "0.00 0.17 0.00", "O#4": "0.12 0.31 0.02"}, "changes_of_bonds_with_those_moves": {"N#1–O#2": 1.22, "N#1–O#4": -1.13}, "isotopes_in_r²SCAN": [{"change": "¹⁵N in place of ¹⁴N at N#1", "wavenumber_cm⁻¹": 1030, "shift_cm⁻¹": -26.2}], "by_method_cm⁻¹": {"r²SCAN": 1056, "HSE06": 1166, "PBEsol": 1054, "RPBE": 1004, "r²SCAN with harder PAW files at 950 eV": 1058}, "methods'_range_as_%_of_their_mean": 15.1}, {"r²SCAN_wavenumber_cm⁻¹": 1011, "degeneracy": 1, "lies": "25% above the host's phonon bands", "shares_of_its_kinetic_energy": {"N#1": 0.72, "O#4": 0.09, "O#3": 0.08, "O#2": 0.07}, "moves_for_a_longest_of_1": {"N#1": "-0.91 -0.03 0.41", "O#2": "0.27 -0.13 -0.04", "O#3": "0.23 0.01 -0.22", "O#4": "0.28 0.15 -0.04"}, "changes_of_bonds_with_those_moves": {"N#1–O#2": -0.75, "N#1–O#3": 1.26, "N#1–O#4": -0.85}, "isotopes_in_r²SCAN": [{"change": "¹⁵N in place of ¹⁴N at N#1", "wavenumber_cm⁻¹": 987, "shift_cm⁻¹": -24.4}], "by_method_cm⁻¹": {"r²SCAN": 1011, "HSE06": 1123, "PBEsol": 1005, "RPBE": 988, "r²SCAN with harder PAW files at 950 eV": 1016}, "methods'_range_as_%_of_their_mean": 13.1}, {"r²SCAN_wavenumber_cm⁻¹": 918, "degeneracy": 1, "lies": "13% above the host's phonon bands", "motion": "It's mostly a motion of other atoms, with under a tenth of its kinetic energy on N#1.", "shares_of_its_kinetic_energy": {"O#4": 0.31, "O#2": 0.3, "O#3": 0.3, "N#1": 0.08}, "moves_for_a_longest_of_1": {"N#1": "0.09 0.03 0.55", "O#2": "-0.32 0.93 0.11", "O#3": "0.74 -0.02 -0.65", "O#4": "-0.34 -0.93 0.10"}, "changes_of_bonds_with_those_moves": {"N#1–O#2": 0.94, "N#1–O#3": 1.28, "N#1–O#4": 1.01}, "isotopes_in_r²SCAN": [{"change": "¹⁵N in place of ¹⁴N at N#1", "wavenumber_cm⁻¹": 916, "shift_cm⁻¹": -2.5}], "by_method_cm⁻¹": {"r²SCAN": 918, "HSE06": 986, "PBEsol": 902, "RPBE": 885, "r²SCAN with harder PAW files at 950 eV": 921}, "methods'_range_as_%_of_their_mean": 11.0}], "light_atoms_in_r²SCAN": [{"atom": "N#1", "neighbours_Å": {"O#2": 1.337, "O#3": 1.338, "O#4": 1.341}, "principal_axes": [{"axis": "0.03 -1.00 -0.02", "force_constant_eV/Å²": 44.0, "own_wavenumber_cm⁻¹": 925, "quartiles_cm⁻¹": [710, 1060, 1060]}, {"axis": "0.90 0.03 -0.44", "force_constant_eV/Å²": 39.8, "own_wavenumber_cm⁻¹": 879, "quartiles_cm⁻¹": [720, 1010, 1010]}, {"axis": "0.44 0.00 0.90", "force_constant_eV/Å²": 17.3, "own_wavenumber_cm⁻¹": 579, "quartiles_cm⁻¹": [420, 610, 650]}]}], "bonds_by_method_Å": {"mean from N#1 to O#2, O#3 and O#4": {"r²SCAN": 1.339, "HSE06": 1.322, "PBEsol": 1.338, "RPBE": 1.348, "r²SCAN with harder PAW files at 950 eV": 1.338}}, "host_crystal": {"primitive_cell_Å": ["0.0000 3.0398 0.0000", "-1.3888 0.0000 5.6410", "6.1283 -1.5199 0.0022"], "supercell_matrices": {"80 sites": [[-1, 1, -1], [2, 0, -1], [-3, -1, -1]]}}, "run_times": ["r²SCAN relaxation, force constants and local modes, in VASP, in the small cell (79 atoms): 4,707 s on 16 vCPUs (Intel Xeon).", "HSE06 relaxation and displacements, in VASP, in the small cell (79 atoms): 12,824 s on 32 vCPUs (AMD EPYC).", "PBEsol relaxation and displacements, in VASP, in the small cell (79 atoms): 1,274 s on 16 vCPUs (AMD EPYC).", "RPBE relaxation and displacements, in VASP, in the small cell (79 atoms): 1,876 s on 16 vCPUs (AMD EPYC).", "r²SCAN relaxation and displacements, in VASP, in the small cell, with harder PAW files at 950 eV (79 atoms): 8,156 s on 16 vCPUs (AMD EPYC).", "r²SCAN single point at another spin, in VASP, in the small cell (79 atoms): 238 s on 16 vCPUs (AMD EPYC)."]}